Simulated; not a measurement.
{"property": "segregation of a dopant, solute or vacancy to a planar fault", "host": "Mo", "host_structure": "bcc", "fault": "coherent twin boundary on (1 1 2)", "guest": "Rh on a site of Mo", "series": ["Guests on sites of Mo at the coherent twin boundary on (1 1 2) in bcc Mo"], "definition": "A segregation energy is that of the cell with the guest at a site, less that with it at the reference, 9.0 Å from the fault's middle. A negative one means that the fault binds the guest. The crystal is mirrored across the boundary.", "method": "r²SCAN, with plane waves and PAW, in a fixed periodic cell of 168 sites, in which the faults lie 18 Å apart and the guest 8.9 Å from its images. The learned potential PET-MAD, which knows no charge, relaxed 15 starts, with the guest or its neighbours pushed off each site. r²SCAN relaxed every atom, from each ideal site, keeping each start's symmetry, with each grain's centre held sideways, and also the joint centre of the two twin planes. The plane waves faded out smoothly about a cutoff of 450 eV, with Gaussian smearing of 0.2 eV, and energies are taken to zero width. It was relaxed on 4×4×1 k-points, and its energy is on 7×7×2. The DFT code's search for lower electronic states ran on each final structure, on the coarser mesh, and included magnetic ones. PBEsol and RPBE repeated the main sites as single points on r²SCAN's structures, at 360 and 360 eV. The structures were scaled by 0.993 for PBEsol and 1.008 for RPBE, which brings the pure host to that functional's own volume. There is no spin–orbit coupling, and no vibration or temperature. Neighbours are listed out to 3.33 Å, or to 1.22 times the nearest one's distance if that is more.", "known_errors": "These segregation energies haven't been checked against measurements. Wider or longer cells, or denser k-meshes, moved the energies of ten substitutional solutes in nonmagnetic elemental metals by 0.005 eV (5%) on average, and at most by 0.02. Larger cells weren't tried in compounds. A search with three times the starts and no symmetry changed one of 13 cases drawn at random, none of them an interstitial, by over 0.01 eV. That was Ni in TiN, by 0.06, which can leave its site in several directions. A metal's expansion is an estimate, corrected by the finer mesh's stress and a guessed stiffness, and can differ by 0.05 Å from its relaxed structure's.", "segregation_energy_on_the_site_nearest_the_fault's_middle_eV": {"r2SCAN": -0.523, "PBEsol": -0.495, "RPBE": -0.476}, "agreement": "The methods agree on the sign. They span 0.047, or 9% of their mean size.", "lowest_site_near_the_fault": {"height_ang": -1.36, "segregation_energy_eV": {"r2SCAN": -0.572, "PBEsol": -0.556, "RPBE": -0.528}}, "sites": [{"height_ang": 0.0, "segregation_energy_eV": {"r2SCAN": -0.523, "PBEsol": -0.495, "RPBE": -0.476}, "r2SCAN": {"without_the_guest": {"neighbours_ang": "2 Mo at 2.729, 2 Mo at 2.762, 4 Mo at 2.767, 4 Mo at 3.171, 2 Mo at 3.186", "bader_charge_e": 0.0}, "neighbours_ang": "2 Mo at 2.739, 1 Mo at 2.754, 4 Mo at 2.780, 1 Mo at 2.830, 4 Mo at 3.107, 2 Mo at 3.197", "move_off_the_site_ang": 0.06, "bader_charge_e": -0.95, "segregation_on_the_coarser_mesh_eV": -0.505}}, {"height_ang": -1.36, "segregation_energy_eV": {"r2SCAN": -0.572, "PBEsol": -0.556, "RPBE": -0.528}, "r2SCAN": {"without_the_guest": {"neighbours_ang": "1 Mo at 2.698, 3 Mo at 2.711, 2 Mo at 2.729, 2 Mo at 2.767, 1 Mo at 3.130, 2 Mo at 3.143, 2 Mo at 3.171", "bader_charge_e": -0.02}, "neighbours_ang": "1 Mo at 2.681, 2 Mo at 2.700, 1 Mo at 2.710, 1 Mo at 2.728, 1 Mo at 2.802, 2 Mo at 2.832, 1 Mo at 3.025, 2 Mo at 3.102, 2 Mo at 3.107", "move_off_the_site_ang": 0.08, "bader_charge_e": -0.96, "segregation_on_the_coarser_mesh_eV": -0.569}}, {"height_ang": -2.61, "segregation_energy_eV": {"r2SCAN": -0.146}, "r2SCAN": {"without_the_guest": {"neighbours_ang": "2 Mo at 2.711, 1 Mo at 2.719, 2 Mo at 2.729, 2 Mo at 2.734, 1 Mo at 2.762, 4 Mo at 3.143, 1 Mo at 3.150, 1 Mo at 3.186", "bader_charge_e": 0.01}, "neighbours_ang": "1 Mo at 2.730, 2 Mo at 2.744, 2 Mo at 2.764, 1 Mo at 2.769, 1 Mo at 2.784, 1 Mo at 2.789, 2 Mo at 3.073, 1 Mo at 3.095, 2 Mo at 3.116, 1 Mo at 3.167", "move_off_the_site_ang": 0.03, "bader_charge_e": -0.95, "segregation_on_the_coarser_mesh_eV": -0.157}}, {"height_ang": -7.75, "segregation_energy_eV": {"r2SCAN": 0.008}, "r2SCAN": {"without_the_guest": {"neighbours_ang": "7 Mo at 2.728, 1 Mo at 2.735, 6 Mo at 3.150", "bader_charge_e": 0.0}, "neighbours_ang": "1 Mo at 2.756, 6 Mo at 2.764, 1 Mo at 2.769, 5 Mo at 3.100, 1 Mo at 3.105", "move_off_the_site_ang": 0.0, "bader_charge_e": -0.95, "segregation_on_the_coarser_mesh_eV": 0.006}}, {"height_ang": -9.04, "role": "the reference", "stands_at_eV": 0.0, "r2SCAN": {"without_the_guest": {"neighbours_ang": "8 Mo at 2.728, 6 Mo at 3.150", "bader_charge_e": 0.0}, "neighbours_ang": "8 Mo at 2.763, 4 Mo at 3.099, 2 Mo at 3.104", "move_off_the_site_ang": 0.0, "bader_charge_e": -0.95}}], "relaxation_volume_at_the_reference_from_the_cell's_pressure_r2SCAN_ang3": -1.6, "clean_fault_r2SCAN": {"energy_mJ_per_m2": 637, "expansion_along_the_normal_ang": 0.07, "volume_for_each_site_ang3": 15.7}, "perfect_crystal_r2SCAN": {"space_group": "Im-3m (229)", "unstrained_cell_to_which_the_indices_refer": {"a_ang": 3.151, "b_ang": 3.151, "c_ang": 3.151, "alpha": 90.0, "beta": 90.0, "gamma": 90.0}, "bulk_modulus_at_fixed_shape_and_sites_GPa": 272}, "structures_r2SCAN": {"about": "The atoms are those nearest the guest, in Å from it, with z along the fault's normal.", "cell_ang": [[0.0, -8.912, 0.0], [8.186, 4.456, 0.0], [0.0, 0.0, 36.151]], "at_a_height_of_0.0_ang": ["Rh 0.000 0.000 0.000", "Mo -0.834 0.000 -2.608", "Mo -0.834 0.000 2.608", "Mo -2.754 0.000 0.000", "Mo 0.995 -2.223 -1.341", "Mo 0.995 -2.223 1.341", "Mo 0.995 2.223 -1.341", "Mo 0.995 2.223 1.341", "Mo 2.830 0.000 0.000", "Mo -1.724 2.211 -1.338", "Mo -1.724 2.211 1.338", "Mo -1.724 -2.211 -1.338", "Mo -1.724 -2.211 1.338", "Mo 1.877 0.000 -2.588", "Mo 1.877 0.000 2.588", "Mo -3.569 0.000 -2.599", "Mo -3.569 0.000 2.599", "Mo 0.085 4.456 0.000", "Mo 0.080 -2.223 -3.890", "Mo 0.080 -2.223 3.890", "Mo 0.080 2.223 -3.890", "Mo 0.080 2.223 3.890", "Mo 3.717 -2.222 -1.360", "Mo 3.717 -2.222 1.360", "Mo 3.717 2.222 -1.360", "Mo 3.717 2.222 1.360"], "at_the_reference": ["Rh 0.000 0.000 0.000", "Mo -0.913 0.000 -2.605", "Mo 0.913 0.000 2.605", "Mo 2.763 0.000 0.002", "Mo -2.763 0.000 -0.002", "Mo -0.924 2.258 1.299", "Mo 0.924 2.258 -1.299", "Mo -0.924 -2.258 1.299", "Mo 0.924 -2.258 -1.299", "Mo -1.791 2.192 -1.263", "Mo 1.791 2.192 1.263", "Mo -1.791 -2.192 -1.263", "Mo 1.791 -2.192 1.263", "Mo -1.796 0.000 2.531", "Mo 1.796 0.000 -2.531", "Mo 3.635 0.000 2.564", "Mo -3.635 0.000 -2.564", "Mo -3.637 -2.224 1.282", "Mo 3.637 2.224 -1.282", "Mo -3.637 2.224 1.282", "Mo 3.637 -2.224 -1.282", "Mo 0.003 2.226 3.856", "Mo -0.003 2.226 -3.856", "Mo 0.003 -2.226 3.856", "Mo -0.003 -2.226 -3.856", "Mo 0.000 -4.456 0.000"]}, "run_times": ["r²SCAN relaxation of the perfect crystal, in the DFT code (1 atoms): 13 s on 8 vCPUs (AMD EPYC).", "a search of a boundary's structures on the learned potential PET-MAD (28 atoms): 36 s on 16 vCPUs (Intel Xeon).", "r²SCAN relaxation of a fault, with single points of it and of the perfect crystal, in the DFT code, in which at least one calculation stopped for want of memory (28 atoms): 1,728 s on 16 vCPUs (AMD EPYC).", "a search of a guest's sites and forms on the learned potential PET-MAD (168 atoms): 35 s on 16 vCPUs (Intel Xeon).", "r²SCAN runs of the wide cell without a guest, in the DFT code, 2 runs (168 atoms): 156 to 1,948 s each on 16 vCPUs (AMD EPYC).", "r²SCAN relaxation and single point of a guest at one site, in the DFT code, 5 runs (168 atoms): 2,127 to 2,888 s each on 32 vCPUs (AMD EPYC).", "PBEsol search for the perfect crystal's volume, in the DFT code (1 atoms): 5 s on 8 vCPUs (AMD EPYC).", "PBEsol single points on r²SCAN's structures, in the DFT code, 3 runs (168 atoms): 1,100 to 2,125 s each on 16 vCPUs (AMD EPYC, Intel Xeon).", "RPBE search for the perfect crystal's volume, in the DFT code (1 atoms): 6 s on 8 vCPUs (AMD EPYC).", "RPBE single points on r²SCAN's structures, in the DFT code, 3 runs (168 atoms): 1,327 to 2,576 s each on 16 vCPUs (AMD EPYC, Intel Xeon)."]}